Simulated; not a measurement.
{"formula": "Ca3Ir2Cu2Si4", "space_group": "Immm", "property": "plasma frequency and Fermi velocity", "method": {"name": "r²SCAN", "program": "The DFT code and BoltzTraP2 26.3.1", "known_error": "In our tests on 28 metals, its plasma frequencies missed the measured ones by 13% in the median and were mostly too high, most of all in the magnets Fe and FeSn, at 1.7 and 2.6 times the measured."}, "notes": ["BoltzTraP2 interpolated the bands from 507 irreducible k-points. The sums over the Fermi surface are at 300 K, without spin–orbit coupling. The plasma frequency is Drude's, unscreened. All electrons are taken to have one mean free path λ, which isn't calculated. Correlations that make electrons heavier are left out."], "values": {"plasma_frequency_eV": 3.41, "rms_fermi_velocity_1e5_m_per_s": 5.23, "resistivity_times_mean_free_path_1e-16_ohm_m2": 22.6, "lowest_plasma_frequency_eV": 1.86, "highest_plasma_frequency_eV": 4.04, "resistivity_times_mean_free_path_along_best_axis_1e-16_ohm_m2": 16.0, "resistivity_times_mean_free_path_along_worst_axis_1e-16_ohm_m2": 76.4}, "structure": {"cell": {"a": 4.096, "b": 4.124, "c": 23.751}, "sites": [["Ca", "2a", 0, 0, 0], ["Ca", "4j", 0.5, 0, 0.1457], ["Ir", "4i", 0, 0, 0.2493], ["Cu", "4j", 0.5, 0, 0.4024], ["Si", "4i", 0, 0, 0.4506], ["Si", "4j", 0.5, 0, 0.3025]], "relaxed_in": "r²SCAN", "starting_structure": "a guess, made by putting other elements into another crystal's structure, and relaxing or resizing it with learned potentials"}, "ground_state": {"method": "r²SCAN", "program": "dft", "energy_above_hull_meV_per_atom": 0, "magnetic_order": "none"}, "notes_on_the_results": {"notes": ["The plasma frequency is 4.04 eV along b, 3.88 along a and 1.86 along c, with a root mean square of 3.41. On their own k-mesh, these sums have 0.30 states per eV and atom at the Fermi level.", "The resistivity times λ is 16.0 × 10⁻¹⁶ Ω m² along b, 17.4 along a and 76.4 along c, with a harmonic mean of 22.6."]}, "run_times": {"this_property": ["r²SCAN single point with band energies, 5 runs (11 atoms, 240 k-points): from 12 s (bands at 86 k-points) to 32 s (bands at 507 k-points) on 16 vCPUs (AMD EPYC), summing to 1.9 min.", "BoltzTraP2, band interpolation and Boltzmann transport, 3 runs (11 atoms, 8 bands): from 4 s (86 irreducible k-points) to 7 s (507 irreducible k-points) on 4 vCPUs (AMD EPYC), summing to 16 s.", "Together these used 31 vCPU-minutes."]}}